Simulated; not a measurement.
{"material": "amorphous Ge₂₈Si₁₇Sb₈S₂₉.₁Te₁₇.₉", "family": "chalcogenide glasses", "design": {"Ge": 28, "As": 0, "Sb": 8, "Si": 17, "Ga": 0, "chalcogens": {"S": 62, "Te": 38}}, "nominal_atomic_percent": {"Ge": 28, "Si": 17, "Sb": 8, "S": 29.14, "Te": 17.86}, "method": "One small cell of this glass, which a learned potential quenched from the melt. r²SCAN-D3 in the DFT code relaxed the atoms without spin, in a cell whose volume the potential had set, and HSE06 was run on the result. A gap lies between a cell's highest filled and lowest empty levels at Γ. The gap without tail states leaves about four orbitals per hundred atoms out of each band. The formation energy is from the elements' crystals, with no correction. The quench is many orders of magnitude faster than any real melt's, and the glass has no hydrogen or pores, so a deposited film may be denser or lighter. This composition may crystallise or unmix when it is really melted. In tests r²SCAN-D3 lowered the potential's resting cells by 20 to 75 meV/atom, so the potential's structures are approximate.", "check_against_measurements": "None of these values has been checked against measurements.", "atoms_in_the_cell": {"Ge": 22, "S": 23, "Sb": 6, "Si": 13, "Te": 14}, "shows_crystalline_order": false, "formation_energy_ev_per_atom": -0.133, "r2scan_gap_ev": 0.391, "r2scan_gap_without_tail_states_ev": 1.284, "hse06_gap_ev": 0.602, "hse06_gap_without_tail_states_ev": 1.633, "relaxation": {"converged": true, "steps": 12, "energy_change_ev": -1.699, "largest_force_left_ev_per_angstrom": 0.04}, "structure_from_the_learned_potential": {"cubic_cell_side_angstrom": 13.332, "positions_angstrom": {"Ge": [[10.782, 3.778, 6.346], [7.649, 4.269, 4.153], [8.315, 11.11, 13.049], [0.997, 13.161, 4.115], [7.006, 6.687, 3.884], [2.015, 13.023, 12.063], [12.162, 2.063, 0.097], [3.054, 2.903, 12.709], [2.403, 6.164, 8.364], [0.074, 8.467, 0.996], [6.68, 6.327, 9.972], [9.59, 6.01, 1.484], [3.318, 5.068, 11.346], [1.414, 11.433, 10.107], [3.372, 12.458, 8.975], [0.238, 3.112, 9.376], [7.54, 6.19, 0.179], [12.008, 11.03, 7.593], [3.607, 1.636, 9.254], [12.86, 11.281, 5.005], [10.129, 4.693, 11.238], [12.831, 1.773, 3.851]], "S": [[0.167, 7.639, 5.774], [10.847, 12.069, 4.264], [3.844, 1.842, 5.743], [8.518, 11.981, 1.888], [5.322, 11.552, 9.697], [10.399, 7.959, 9.628], [7.07, 1.733, 1.397], [7.934, 8.06, 12.196], [5.774, 12.737, 3.812], [3.431, 6.018, 5.098], [3.181, 11.952, 6.773], [11.217, 4.997, 4.46], [13.259, 12.793, 8.79], [11.609, 5.267, 7.869], [8.165, 5.786, 8.155], [10.075, 12.331, 7.632], [5.154, 1.55, 11.015], [1.18, 6.936, 2.354], [1.759, 1.88, 10.872], [8.636, 1.044, 5.18], [12.832, 9.68, 3.151], [2.805, 9.386, 4.288], [4.727, 4.222, 1.769]], "Sb": [[8.199, 3.139, 6.528], [10.604, 1.848, 2.334], [11.482, 6.361, 13.008], [1.56, 3.309, 3.18], [5.307, 6.634, 1.639], [1.205, 5.42, 6.07]], "Si": [[10.013, 5.897, 9.16], [0.948, 8.328, 3.925], [10.031, 8.124, 11.745], [10.414, 0.082, 5.859], [5.852, 12.89, 11.275], [3.759, 8.035, 5.661], [6.675, 12.985, 1.856], [4.677, 1.248, 3.851], [6.049, 2.932, 2.89], [12.078, 1.754, 6.109], [9.818, 4.22, 3.047], [2.243, 0.42, 6.1], [0.514, 1.22, 7.572]], "Te": [[8.315, 13.224, 11.428], [4.547, 4.666, 8.952], [5.125, 11.813, 0.149], [11.298, 2.345, 10.841], [10.877, 10.338, 12.517], [9.094, 8.021, 3.001], [2.801, 0.848, 2.161], [0.9, 5.804, 10.498], [4.136, 7.32, 12.34], [0.695, 3.926, 0.551], [3.187, 8.623, 8.074], [6.228, 8.415, 5.69], [13.155, 12.969, 0.223], [7.536, 4.236, 11.73]]}}, "structure_relaxed_by_dft": {"cubic_cell_side_angstrom": 13.332, "positions_angstrom": {"Ge": [[10.843, 3.589, 6.466], [7.687, 4.223, 4.403], [8.108, 11.239, 12.765], [1.049, 13.168, 4.067], [7.135, 6.638, 4.121], [1.678, 12.905, 12.048], [12.01, 2.111, 0.253], [3.355, 2.627, 12.47], [2.329, 6.341, 8.411], [0.468, 8.381, 0.678], [6.382, 6.641, 10.31], [9.664, 5.95, 1.689], [3.311, 4.948, 11.269], [1.27, 11.315, 10.044], [3.225, 12.504, 9.069], [0.271, 3.125, 9.43], [7.594, 6.222, 0.433], [12.077, 10.828, 7.633], [3.123, 1.699, 9.121], [13.05, 11.103, 4.779], [10.039, 4.713, 11.308], [12.763, 1.688, 3.853]], "S": [[0.255, 7.368, 5.317], [11.098, 12.012, 4.053], [3.771, 1.941, 5.725], [8.433, 12.016, 1.704], [5.272, 11.839, 9.817], [10.063, 7.846, 9.637], [7.109, 1.931, 1.477], [7.799, 8.129, 12.535], [5.769, 12.89, 3.795], [3.671, 5.93, 5.249], [3.327, 11.991, 6.817], [11.225, 4.857, 4.613], [13.172, 12.648, 8.689], [11.658, 5.056, 8.028], [8.156, 5.417, 8.048], [10.044, 11.959, 7.392], [5.005, 1.913, 10.734], [1.648, 6.92, 1.979], [1.614, 1.756, 10.996], [8.931, 1.004, 4.978], [13.252, 9.564, 2.813], [3.12, 9.231, 4.157], [4.705, 4.394, 1.97]], "Sb": [[8.261, 3.057, 6.756], [10.408, 1.605, 2.498], [11.299, 6.407, 13.012], [1.344, 3.395, 3.073], [5.482, 6.74, 1.991], [1.433, 5.334, 6.04]], "Si": [[9.911, 5.754, 9.126], [1.312, 8.189, 3.668], [9.84, 8.177, 11.791], [10.555, 13.207, 5.776], [5.807, 13.29, 11.283], [3.911, 8.015, 5.758], [6.695, 13.153, 1.842], [4.642, 1.369, 3.856], [6.049, 3.059, 2.993], [12.169, 1.596, 6.166], [9.805, 4.073, 3.217], [2.279, 0.349, 6.083], [0.623, 1.14, 7.654]], "Te": [[8.244, 0.297, 11.398], [4.544, 4.942, 8.855], [4.94, 12.336, 0.175], [11.267, 2.419, 11.012], [10.718, 10.462, 12.163], [9.228, 7.968, 3.252], [2.68, 0.972, 2.217], [0.928, 6.009, 10.605], [4.33, 7.153, 12.079], [0.602, 3.946, 0.456], [2.863, 8.802, 7.932], [6.376, 8.275, 6.024], [12.792, 12.986, 0.183], [7.403, 4.401, 11.853]]}}, "run_times": ["a learned potential's quench at 0.5 K/ps in LAMMPS, 4 melts to a run, 4 runs (399 to 401 atoms): 5,595 to 5,903 s each on 4 vCPUs (AMD EPYC).", "a learned potential's quench of 6 small cells in LAMMPS (78 atoms): 210 s on 4 vCPUs (AMD EPYC).", "r²SCAN-D3 relaxation, 6 runs (78 to 80 atoms): 78 to 614 s each on 16 vCPUs (AMD EPYC, Intel Xeon).", "r²SCAN-D3 single point, 6 runs (78 to 80 atoms): 8 to 31 s each on 16 vCPUs (Intel Xeon).", "HSE06 single point, 6 runs (78 to 80 atoms): 25 to 54 s each on 16 vCPUs (Intel Xeon)."]}